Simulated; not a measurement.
{"reaction": "MoO2Br2 + Si(OCH3)(OSiH3)3 → MoO(OSi(OSiH3)3)(CH3O)Br2", "site": "Si(OCH3)(OSiH3)3 stands for a methoxy group. The surface is silica.", "what": "Addition across Mo=O. It breaks Si–O, and makes Mo–O and Si–O.", "about": "In area-selective deposition, unwanted growth often starts at a few sites or flaws of the surface that should stay bare. This is one first reaction at such a site, of a precursor, a fragment of one, an inhibitor, a co-reactant or a by-product. The second reactant is a small molecule that stands for one site of a surface, and its other groups only cap the bonds that would go on into the solid. It's free in the gas, so it lacks the solid's stiffness, crowding and neighbouring sites, and a cap that bends round and binds can set a value or a trend. Each molecule is taken as a monomer, though some dimerise, as many of Al's do. The entropies and rates are those of two free molecules, so they don't give a chance of sticking to a surface. The reaction was listed by rule, so the same pair may react faster in another way, and its molecules may never have been made. A complex may be held by a cap, and needn't be the lowest. Formulas show which atoms were joined at the start, and no multiple bonds.", "method": {"program": "PySCF 2.15.1, in Gaussian basis sets with density fitting. Elements beyond Kr have scalar-relativistic core potentials, and lighter ones no relativity.", "search": "The learned potential OrbMol-v2 searched each molecule's shapes, conformers and spins. It sought the path from random guesses with the bonds half made, and by drawing the free molecules together, and followed each saddle down on both sides. Isomers of one complex are taken to interconvert freely.", "structures": "The lowest few forms of each molecule and the lowest path's saddles were relaxed in ωB97X-D3(BJ), in def2-TZVP with def2-SVP on C and H. So were that path's intermediates, and the reactants' complex and the deepest one where the potential binds them by over 34 kJ/mol, in one whole spin. That functional also gave the harmonic vibrations (by finite differences), the dipoles, the Mayer bond orders and the Hirshfeld charges, whose free atoms are spherical, spin-restricted Hartree–Fock ones.", "energies": "Single points on those structures in def2-TZVPD, with no counterpoise correction. ωB97M-V is the main method, and each molecule has the spin that is lowest in it. Open shells are unrestricted, and so is a singlet saddle, pair's complex or molecule with a partly filled d shell, where ωB97X-D3(BJ) finds that lower. Those states were tested for stability only in that functional, from which the others start. The d⁰ molecules of Cr, Ru and Os were tested too, unless a doubt says otherwise, but are taken as open shells only where all four functionals prefer that by 8 kJ/mol or more, since exact exchange favours it. Other singlet molecules are restricted and untested. r²SCAN has no exact exchange, and usually puts barriers too low. Spin–orbit coupling is left out, but for the levels of free O, OH and halogen atoms, which are from separate first-order PBE0 runs in our DFT code.", "thermal_terms": "Ideal gases at 1 bar, of rigid rotors with unscaled harmonic vibrations, each in one conformer. The entropy of modes under about 100 cm⁻¹ is damped by Grimme's formula. All the methods share these terms.", "rates": "Transition-state theory from the free reactants over each saddle, with Eckart's tunnelling. That is in series with their meeting, as hard spheres 5 Å across, and with the products' parting, by detailed balance with such a meeting (or for a single product, with its falling apart at kT/h). They're forward rates, in the limit of high pressure, with any complex in a steady state. An error of 10 kJ/mol changes one eightfold at 300 °C. The shared entropies' error can be tenfold too, and isn't in the spread."}, "known_errors": ["Against measurements on small molecules, ωB97M-V missed three of our five marks. Its reaction enthalpies are off by 7 kJ/mol on average (8%) in 27 cases with no transition metal, which passed, and by 20 (24%) in 14 with one, which missed. Its 16 rates of abstraction are off threefold on average, which passed. Its 12 other rates are off twentyfold, and their changes between like cases by 106%, which missed. The worst are its only two of transition metals: Ti(NMe2)4 with NH3 is ten million times too slow, for no known reason, and Fe(CO)4 with H2, which changes spin, 20,000 times too fast. Its 20 activation energies are off by 7 kJ/mol (42%), which missed. In that order CCSD(T), which lacks that Ti case, is off by 6%, 16%, elevenfold, eightfold and 21%. Four more cases have no calculated rate. Nearly all the rates are of silanes and germanes, and none is of Mo, W, Ru, Rh or Ir, nor of an exchange between centres, a silylation, an addition to an oxo or a transfer of O.", "In 47 random cases with a rate, most of them small, a separate search from other random starts gave one over ten times higher in 1 (2%), by 300,000 times, and over ten times lower in 2.", "DFT refines only the potential's lowest saddle for a stage, unless that fails. ", "No site's model was checked against a measurement on a surface. So a small difference between two sites may be chance."], "molecules": {"MoO2Br2": {"spin": "singlet", "charges_e": ["Mo +0.83"], "dipole_D": 1.25, "symmetry_number": 2}, "Si(OCH3)(OSiH3)3": {"spin": "singlet", "reacting_bonds": ["Si–O 1.62 Å, order 1.24"], "charges_e": ["Si +0.60"], "dipole_D": 1.13, "symmetry_number": 1}, "MoO(OSi(OSiH3)3)(CH3O)Br2": {"spin": "singlet", "reacting_bonds": ["Mo–O 1.82 Å, order 1.13", "Si–O 1.65 Å, order 1.05"], "charges_e": ["Mo +0.89", "Si +0.58"], "dipole_D": 3.3, "symmetry_number": 1}}, "the_parted_bond_in_the_product": "Si–O 4.34 Å, order 0.00", "reaction_enthalpy_at_298_K_kJ_mol": {"ωB97M-V": -56.5, "PW6B95-D3(BJ)": -68.1, "PBE0-D3(BJ)": -61.6, "r²SCAN-D4": -62.1, "range": "11.6 kJ/mol, 19% of their mean size", "signs": "agree"}, "of_which_zero_point_kJ_mol": 6.8, "reaction_entropy_at_298_K_J_mol_K": -223.5, "ωB97M-V_reaction_free_energy_at_1_bar_kJ_mol": {"100 °C": 26.8, "200 °C": 48.9, "300 °C": 70.6, "400 °C": 92.0}, "paths": [{"whole_spin": "singlet", "tries": 224, "path": "The lowest found. A lower one may exist.", "stages": [{"saddle_between": "the reactants' complex and an intermediate with both the old and the new bonds, by descents in DFT", "imaginary_mode_cm-1": "68i", "enthalpy_over_the_free_reactants_at_298_K_kJ_mol": {"ωB97M-V": 37.1, "PW6B95-D3(BJ)": 26.6, "PBE0-D3(BJ)": 31.3, "r²SCAN-D4": 28.8, "range": "10.5 kJ/mol, 34% of their mean size", "signs": "agree"}, "of_which_zero_point_kJ_mol": 6.2, "entropy_at_298_K_J_mol_K": -238.6, "parting": ["Si–O 1.80 Å, order 0.72"], "forming": ["Mo–O 2.11 Å, order 0.43", "Si–O 1.89 Å, order 0.57"], "charge_on_the_first_reactants_atoms_e": 0.09, "structure_Å": "Mo 0.00 0.00 0.00; Br -0.52 1.99 -1.23; Br 2.28 0.67 0.47; O 0.00 -1.20 -1.12; O -1.43 -0.11 1.01; C 1.34 -2.33 1.70; H 1.13 -3.09 0.94; H 1.29 -2.77 2.70; H 2.33 -1.88 1.53; O 0.35 -1.30 1.62; Si -1.33 -1.53 2.24; O -0.72 -2.14 3.65; Si -1.47 -2.28 5.11; H -2.74 -3.03 5.00; H -1.72 -0.95 5.73; H -0.54 -3.04 5.99; O -1.79 -2.75 1.26; Si -3.24 -3.50 1.05; H -3.69 -4.13 2.32; H -3.05 -4.55 0.02; H -4.26 -2.53 0.59; O -2.70 -0.89 2.93; Si -3.74 0.34 2.65; H -4.82 0.24 3.66; H -3.05 1.65 2.80; H -4.34 0.25 1.29"}], "lowest_complexes_found": [{"what": "the reactants' complex", "enthalpy_over_the_free_reactants_at_298_K_kJ_mol": {"ωB97M-V": -49.4, "PW6B95-D3(BJ)": -54.9, "PBE0-D3(BJ)": -44.0, "r²SCAN-D4": -39.9, "range": "15.0 kJ/mol, 32% of their mean size", "signs": "agree"}, "entropy_at_298_K_J_mol_K": -211.1, "parting": ["Si–O 1.67 Å, order 0.96"], "forming": ["Mo–O 2.43 Å, order 0.17", "Si–O 2.94 Å, order 0.02"], "charge_on_the_first_reactants_atoms_e": -0.01}]}], "rates": {"°C": [100, 200, 300, 400], "log10_rate_constant_cm3_per_molecule_and_s": {"ωB97M-V": [-24.1, -22.7, -21.8, -21.2], "PW6B95-D3(BJ)": [-22.6, -21.6, -20.9, -20.4], "PBE0-D3(BJ)": [-23.2, -22.1, -21.3, -20.7], "r²SCAN-D4": [-22.9, -21.8, -21.1, -20.5], "range": [1.5, 1.1, 0.9, 0.8]}, "ωB97M-V_log10_chance_per_collision": [-14.4, -13.1, -12.2, -11.6], "ωB97M-V_limited_at_300_°C_by": "a saddle", "ωB97M-V_tunnelling_factor_at_the_highest_saddle": [1.0, 1.0, 1.0, 1.0]}, "doubts": ["Some of these results are doubtful; see the notes after them."], "notes_on_the_results": {"doubts": ["In DFT the singlet path stops at an intermediate, and the rest of the way wasn't followed, so a higher saddle may have been missed."]}, "run_times": ["search over shapes, conformers and spins, with the learned potential OrbMol-v2, 2 runs (5 to 21 atoms): 17 to 102 s each on 4 vCPUs (AMD EPYC).", "ωB97X-D3(BJ) relaxations and vibrations, and single points in four functionals, in PySCF (5 atoms): 280 s on 8 vCPUs (AMD EPYC).", "ωB97X-D3(BJ) relaxations and vibrations, and single points in four functionals, in PySCF (21 atoms): 1,387 s on 16 vCPUs (AMD EPYC).", "search over shapes, conformers and spins, with the learned potential OrbMol-v2 (26 atoms): 143 s on 16 vCPUs (Intel Xeon).", "ωB97X-D3(BJ) relaxations and vibrations, and single points in four functionals, in PySCF (26 atoms): 14,871 s on 32 vCPUs (AMD EPYC).", "search for a reaction's path, with the learned potential OrbMol-v2, 2 runs (26 atoms): 1,012 to 1,637 s each on 16 vCPUs (AMD EPYC, Intel Xeon).", "ωB97X-D3(BJ) saddle search and vibrations, and single points in four functionals, in PySCF (26 atoms): 17,311 s on 32 vCPUs (AMD EPYC).", "ωB97X-D3(BJ) relaxation of a complex, its vibrations, and single points in four functionals, in PySCF (26 atoms): 7,940 s on 32 vCPUs (AMD EPYC)."]}